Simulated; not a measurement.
{"series": "Pairs of B on a site of C with a defect on a site of Si in 3C-SiC, at the charge +1", "what_changes": "the partner", "about": "These values are gathered from the members' own records, and the series may have further members that aren't given here. A pair of members is compared in the methods that have both. The methods disagree on it if two put it in opposite orders, each by more than any stated margin, and it's otherwise too close to tell if one is within that margin. Signs are counted likewise. A percentage is null where the mean size is within the margin. Agreement between methods doesn't show that they're right.", "quantities": [{"quantity": "the relaxation volume with the Fermi level tied to the conduction band's edge, in Å³", "methods_and_checks": ["Plane-wave PAW DFT, from supercells' stresses, with each method on its own lattice. Against measurements, and as a share of their mean size, HSE06 missed the volumes of 12 dopants in Si, Ge, GaAs and diamond by 20% on average, the pressure shifts of 16 levels in Si, Ge, GaAs and InP by 19%, and the traceless dipoles of 6 defects in Si and diamond by 26%, with every clear sign right. Most of those levels' shifts are largely the band's own. No other host was checked, and so no oxide or nitride."], "members": [{"member": "B on a site of Si", "HSE06": -1.0, "DD-r²SCAN": -0.7, "r²SCAN": -0.9}, {"member": "P on a site of Si", "HSE06": 1.8, "DD-r²SCAN": 2.0, "r²SCAN": 2.0}], "agreement": {"margin": 0.7, "all methods": {"on_each_member's_sign": {"agree": 1, "disagree": 0, "too_close_to_tell": 1}, "on_each_pair's_order": {"agree": 1, "disagree": 0}}, "DD-r²SCAN against HSE06": {"on_each_member's_sign": {"agree": 1, "disagree": 0, "too_close_to_tell": 1}, "on_each_pair's_order": {"agree": 1, "disagree": 0}, "mean_difference": 0.25, "mean_absolute_difference_as_percent_of_the_mean_size": 17.9, "mean_absolute_difference_in_changes_between_members_as_percent_of_their_mean_size": 3.6}, "r²SCAN against HSE06": {"on_each_member's_sign": {"agree": 2, "disagree": 0}, "on_each_pair's_order": {"agree": 1, "disagree": 0}, "mean_difference": 0.15, "mean_absolute_difference_as_percent_of_the_mean_size": 10.7, "mean_absolute_difference_in_changes_between_members_as_percent_of_their_mean_size": 3.6}}}]}